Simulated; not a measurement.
{"formula": "CsP2AtO8", "space_group": "C2/m", "property": "Bader charges", "method": {"name": "r²SCAN, with Bader's analysis of the density", "program": "our DFT code", "known_error": "In our tests on over 100 crystals, our DFT code's and VASP's mean charges of an element differed by 0.01 e in the median, and by about 0.3 e at most, in perchlorates, where our DFT code's match a calculation with all the electrons."}, "notes": ["Sites are numbered by element in the order of the structure's list, and are given only where an element's atoms differ by 0.05 e or more.", "A Bader charge is not an oxidation state: in a salt it's usually smaller, and in an alloy it also counts how the atoms share the space.", "Our own script averages the atoms' charges, and gives any maximum of the density on a bond between two like atoms of a non-metal or metalloid to those atoms.", "The values leave out spin–orbit coupling.", "The remaining notes are on the crystal's structure and ground state.", "Nearly all the compounds of At from which the hull is built are copies of like elements' compounds, so a missing competing phase is likelier than usual.", "Spin–orbit coupling, left out unless a result names it, is strong in At. In our r²SCAN tests it raised four astatides' formation energies by 0.2 eV per At atom, lowered KAtF₄'s by as much, and narrowed the astatides' gaps by up to 0.9 eV.", "The gap in r²SCAN is typically 20 to 30% too narrow, by our tests.", "With spin–orbit coupling a gap in r²SCAN is usually too narrow, so it needn't be nearer the real one than the gap without."], "values": {"mean_charges_e": {"Cs": 0.93, "P": 3.85, "At": 3.03, "O": -1.46}, "charges_of_unlike_sites_e": {"O1": -1.44, "O2": -1.54, "O3": -1.43}, "mean_basin_volumes_Å3": {"Cs": 37.3, "P": 3.0, "At": 13.9, "O": 17.0}}, "structure": {"cell": {"a": 8.474, "b": 5.417, "c": 9.023, "beta": 95.99}, "sites": [["Cs", "2a", 0, 0, 0], ["P", "4i", 0.3754, 0, 0.6923], ["At", "2c", 0, 0, 0.5], ["O", "4i", 0.2502, 0, 0.5518], ["O", "4i", 0.3134, 0, 0.8394], ["O", "8j", 0.0173, 0.2682, 0.3273]], "relaxed_in": "r²SCAN", "starting_structure": "a guess, made by putting other elements into another crystal's structure, with its cell estimated from like compounds, by learned potentials and a fit to DFT's volumes"}, "ground_state": {"method": "r²SCAN", "program": "our DFT code", "energy_above_hull_meV_per_atom": 0, "magnetic_order": "none"}, "notes_on_the_results": {"notes": ["The basins leave out 6% of the cell, where the density is under 0.001 electrons per bohr³."]}, "run_times": {"this_property": ["Our DFT code, r²SCAN single point with Bader charges (12 atoms, 196 k-points): 57 s on 4 vCPUs (Intel Xeon)."]}}